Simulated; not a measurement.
{"material": "Fm-3m CaSe(100) on Fm-3m NiO(100)", "family": "junctions of semiconductors and insulators", "design": {"substrate": "NiO", "film": "CaSe", "fit": 1}, "method": "One abrupt interface between two stoichiometric slabs in vacuum, at 0 K, with the film strained to the substrate. Indices are on the axes of each space group's standard setting. Each crystal was relaxed beforehand in r²SCAN+rVV10 in VASP. The learned potential PET-MAD ranked its faces and endings, and with D3 chose the arrangement, and but for magnetic metals and some other magnets set the film's thinning and inner displacements and each slab's far face, which DFT holds as they are. r²SCAN+rVV10 in our DFT code (PAW, 480 eV, dipole correction) relaxed up to 6 Å on each side of the interface, and the same atoms of each slab alone, for up to three pairs of endings. The values are those of the pair with the highest work of separation less the cost of its two cuts, which is the potential's less what the bare slabs gain in DFT. Band edges are those of the unstrained bulk crystals in HSE06, plus any spin–orbit shift from r²SCAN in VASP, lined up by the atoms' potentials in each slab's middle, and followed to the interface along any field there.", "check_against_measurements": {"summary": "The valence offsets were compared with published measurements on 103 pairs, whatever face was measured, and the conduction offsets on 40, many of them derived from measured gaps. They were 0.91 and 0.93 eV off (root mean square). Half of the valence offsets were within 0.38 eV, but 19 missed by over 1 eV, and the worst by 3.9 eV. Sorted afterwards, those with a face that is said to be made neutral by a partly filled plane, or with a warning of a field, did no better than predicting no change, and those with a gap of over 6 eV were about 1.2 eV off. The work and the dipole are unchecked. About a fifth of the library was added after this comparison: most of its magnets, ordered alloys and semimetals, every crystal of over 24 atoms, and those with Pr, Nd or a noble gas.", "properties": {"valence offset": {"bar": "missed, with a mean error in a change of 0.92 eV, against a bar of 0.35 and 1.76 for predicting no change", "least_change_taken_as_resolved": "0.95 eV"}, "conduction offset": {"bar": "missed, with a mean error in a change of 0.70 eV, against a bar of 0.35 and 1.42 for predicting no change", "least_change_taken_as_resolved": "0.95 eV"}}}, "known_limit": "Our DFT code often warns that a k-mesh, which is shifted off Γ, lacks the crystal's symmetry. For 107 bulk crystals with that warning, the HSE06 gaps were within 0.1 eV of VASP's. Its effect on the slabs is untested.", "warnings": ["HSE06 can miss a magnet's gap by over 1 eV. It makes those of iron(III)'s and chromium(III)'s oxides too wide, and those of manganese(II)'s compounds too narrow.", "Nothing tests how far the two crystals would react in time, or whether this interface could be grown. Other faces, endings or oxygen contents can give very different values."], "substrate": {"formula": "NiO", "space_group": "Fm-3m", "lattice_lengths_A": [4.149, 4.149, 4.149], "face": "(100)", "cells_in_the_ending": 1, "outer_planes_before_relaxing": "Ni₂O₂, Ni₂O₂ at 2.1 Å", "on_the_relaxed_bare_face": "each element's outermost atom lies at a depth of 0.0 Å for O and 0.0 Å for Ni", "space_group_note": "The group is that without the spins. The cell was relaxed in a magnetic order of lower symmetry.", "hse06_gap_eV": 4.63, "r2scan_rvv10_gap_without_spin_orbit_coupling_eV": 2.4, "spin_orbit_coupling_included": false, "bare_ionisation_energy_eV": 6.06, "bare_electron_affinity_eV": 1.43}, "film": {"formula": "CaSe", "space_group": "Fm-3m", "lattice_lengths_A": [5.92, 5.92, 5.92], "face": "(100)", "cells_in_the_ending": 1, "outer_planes_before_relaxing": "CaSe, CaSe at 3.0 Å", "on_the_relaxed_bare_face": "each element's outermost atom lies at a depth of 0.0 Å for Se and 0.1 Å for Ca", "note": "The lattice lengths are the unstrained crystal's, and the bare levels the strained film's.", "hse06_gap_eV": 2.85, "r2scan_rvv10_gap_without_spin_orbit_coupling_eV": 2.46, "spin_orbit_coupling_included": true, "bare_ionisation_energy_eV": 5.0, "bare_electron_affinity_eV": 2.15}, "fit": "2 cells of CaSe(100) on 2 of NiO(100), with [010] along [01-1], in 34.4 Å² and 100 atoms; the film is strained by −0.8% and −1.0% in the plane and +0.5% along its normal", "values": {"valence_offset_eV": 1.35, "conduction_offset_eV": -0.43, "work_of_separation_J_per_m2": 0.68, "shortest_distance_across_A": 2.74, "interface_dipole_eV": 0.29, "alignment": "straddling (type I), with the lower conduction edge in CaSe and the higher valence edge in CaSe"}, "standard_errors": {}, "definitions": {"valence_offset_eV": "The film's valence edge less the substrate's.", "conduction_offset_eV": "The film's conduction edge less the substrate's.", "work_of_separation_J_per_m2": "The energy to part the interface into two relaxed slabs, with the film still strained.", "shortest_distance_across_A": "The shortest distance between an atom of the substrate and one of the film.", "interface_dipole_eV": "How far joining raises the film's levels against the substrate's, from where a common vacuum level puts them."}, "search": ["the learned potential PET-MAD, with D3's dispersion, relaxed 32 placings, and has a work of separation of 0.52 J/m² for this one", "NiO ends, before relaxing and in one cell of its face, in Ni₂O₂, Ni₂O₂ at 2.1 Å", "CaSe ends, before relaxing and in one cell of its face, in CaSe, CaSe at 3.0 Å", "the potential has no spin, and was given Mg in place of Ni"], "other_endings": [], "bonding": "shortest distance across 2.74 Å (Ca–O, the film's atom first); contacts within 1.17 times their covalent radii and 0.7 Å of both atoms' shortest: Ca–O 5.8 per nm² at 2.74 Å", "magnetism": ["bulk NiO is antiferromagnetic, with 1.6 µB on Ni, which came lowest from 3 collinear starts in VASP's r²SCAN before it was relaxed, by 170 meV for each magnetic atom; longer and non-collinear orders weren't tried, and the real crystal's may differ", "in our DFT code's spheres, which differ from VASP's, its magnetic atoms nearest the interface have 1.6 µB on Ni, against 1.6 µB on Ni at the bare face; inside the slab they have 1.6 µB on Ni", "NiO's cells are counted as magnetic ones, and its slab's moments needn't cancel", "with spins started as in the bulk, the joined cell has 0.0 µB, and its parts 0.0"], "moments_of_the_structures_atoms_bohr_magnetons": [1.56, 0.06, -1.56, -0.06, 1.58, -0.03, -1.58, 0.03, 1.56, -0.0, -1.56, -0.0, 1.57, -0.0, -1.57, 0.0, 1.57, 0.0, -1.57, 0.0, 1.57, 0.0, -1.57, -0.0, 1.56, -0.01, -1.56, -0.01, 1.54, 0.03, -1.58, -0.03, 1.56, -0.04, -1.56, 0.07, 1.56, 0.06, -1.56, -0.06, 1.58, -0.03, -1.58, 0.03, 1.56, 0.0, -1.56, 0.0, 1.57, -0.0, -1.57, 0.0, 1.57, -0.0, -1.57, -0.0, 1.57, 0.0, -1.57, -0.0, 1.56, 0.01, -1.56, 0.01, 1.58, 0.03, -1.54, -0.03, 1.56, -0.07, -1.56, 0.04, -0.0, -0.0, -0.0, 0.0, -0.0, 0.0, -0.0, -0.0, -0.0, -0.0, -0.0, -0.0, -0.0, -0.0, -0.0, -0.0, -0.0, 0.0, 0.0, 0.0, 0.0, 0.0, 0.0, 0.0, 0.0, 0.0, 0.0, 0.0], "structure": {"cell_A": [[0.0, 5.862, 0.0], [-5.873, 0.0, 0.0], [0.0, 0.0, 51.2]], "symbols": "Ni O Ni O Ni O Ni O Ni O Ni O Ni O Ni O Ni O Ni O Ni O Ni O Ni O Ni O Ni O Ni O Ni O Ni O Ni O Ni O Ni O Ni O Ni O Ni O Ni O Ni O Ni O Ni O Ni O Ni O Ni O Ni O Ni O Ni O Ni O Ni O Ca Se Ca Se Ca Se Ca Se Ca Se Ca Se Ca Se Ca Se Ca Se Ca Se Ca Se Ca Se Ca Se Ca Se", "substrate_atoms": 72, "positions_from_the_learned_potential_A": [[-2.94, 5.84, 6.81], [-1.47, 1.44, 6.8], [-2.94, 2.91, 6.81], [-1.47, 4.37, 6.8], [-1.47, 1.44, 8.91], [-2.94, 2.91, 8.93], [-1.47, 4.37, 8.91], [-2.94, 5.84, 8.92], [-2.94, 2.91, 11.01], [-1.47, 4.37, 11.03], [-2.94, 5.84, 11.01], [-1.47, 1.44, 11.03], [-1.47, 4.37, 13.12], [-2.94, 5.84, 13.12], [-1.47, 1.44, 13.12], [-2.94, 2.91, 13.12], [-2.94, 5.84, 15.19], [-1.47, 1.45, 15.19], [-2.94, 2.91, 15.19], [-1.47, 4.38, 15.19], [-1.47, 1.45, 17.27], [-2.94, 2.92, 17.27], [-1.47, 4.38, 17.27], [-2.94, 5.85, 17.27], [-2.93, 2.92, 19.37], [-1.47, 4.38, 19.36], [-2.93, 5.85, 19.37], [-1.47, 1.45, 19.37], [-1.47, 4.38, 21.47], [-2.93, 5.85, 21.47], [-1.47, 1.45, 21.47], [-2.93, 2.92, 21.47], [-2.93, 5.84, 23.62], [-1.47, 1.45, 23.82], [-2.93, 2.91, 23.62], [-1.46, 4.38, 23.46], [-0.0, 5.84, 6.81], [-4.41, 1.44, 6.8], [-0.0, 2.91, 6.81], [-4.41, 4.37, 6.8], [-4.41, 1.44, 8.91], [-0.0, 2.91, 8.93], [-4.41, 4.37, 8.91], [-0.0, 5.84, 8.92], [-0.0, 2.91, 11.01], [-4.41, 4.37, 11.03], [-0.0, 5.84, 11.01], [-4.41, 1.44, 11.03], [-4.4, 4.37, 13.12], [-5.87, 5.84, 13.12], [-4.4, 1.44, 13.12], [-5.87, 2.91, 13.12], [-5.87, 5.84, 15.19], [-4.4, 1.45, 15.19], [-5.87, 2.91, 15.19], [-4.4, 4.38, 15.19], [-4.4, 1.45, 17.27], [-5.87, 2.92, 17.27], [-4.4, 4.38, 17.27], [-5.87, 5.85, 17.27], [-5.87, 2.92, 19.37], [-4.4, 4.38, 19.37], [-5.87, 5.85, 19.37], [-4.4, 1.45, 19.36], [-4.4, 4.38, 21.47], [-5.87, 5.85, 21.47], [-4.4, 1.45, 21.47], [-5.87, 2.92, 21.47], [-5.87, 5.85, 23.62], [-4.4, 1.45, 23.46], [-5.87, 2.91, 23.62], [-4.4, 4.38, 23.82], [-1.47, 1.41, 44.29], [-4.41, 1.41, 44.4], [-4.4, 1.41, 41.42], [-1.47, 1.41, 41.38], [-1.47, 1.41, 38.44], [-4.41, 1.41, 38.44], [-4.41, 1.41, 35.46], [-1.47, 1.41, 35.46], [-1.47, 1.41, 32.48], [-4.41, 1.41, 32.48], [-4.41, 1.41, 29.54], [-1.47, 1.41, 29.5], [-1.47, 1.42, 26.6], [-4.41, 1.41, 26.54], [-4.41, 4.34, 44.29], [-1.47, 4.34, 44.4], [-1.47, 4.34, 41.42], [-4.41, 4.34, 41.38], [-4.41, 4.34, 38.44], [-1.47, 4.34, 38.44], [-1.47, 4.34, 35.46], [-4.41, 4.34, 35.46], [-4.41, 4.34, 32.48], [-1.47, 4.34, 32.48], [-1.47, 4.34, 29.54], [-4.41, 4.34, 29.5], [-4.41, 4.35, 26.6], [-1.47, 4.34, 26.55]], "relaxed_positions_A": [[-2.94, 5.84, 6.81], [-1.47, 1.44, 6.8], [-2.94, 2.91, 6.81], [-1.47, 4.37, 6.8], [-1.47, 1.44, 8.91], [-2.94, 2.91, 8.93], [-1.47, 4.37, 8.91], [-2.94, 5.84, 8.92], [-2.94, 2.91, 11.01], [-1.47, 4.37, 11.03], [-2.94, 5.84, 11.01], [-1.47, 1.44, 11.03], [-1.47, 4.37, 13.12], [-2.94, 5.84, 13.12], [-1.47, 1.44, 13.12], [-2.94, 2.91, 13.12], [-2.94, 5.84, 15.19], [-1.47, 1.45, 15.19], [-2.94, 2.91, 15.19], [-1.47, 4.38, 15.19], [-1.47, 1.45, 17.27], [-2.94, 2.92, 17.27], [-1.47, 4.38, 17.27], [-2.94, 5.85, 17.27], [-2.94, 2.92, 19.36], [-1.47, 4.38, 19.34], [-2.93, 5.85, 19.36], [-1.47, 1.45, 19.37], [-1.47, 4.39, 21.42], [-2.94, 5.85, 21.45], [-1.47, 1.46, 21.48], [-2.93, 2.92, 21.45], [-2.93, 5.86, 23.53], [-1.47, 1.46, 23.67], [-2.93, 2.93, 23.53], [-1.46, 4.39, 23.39], [-0.0, 5.84, 6.81], [-4.41, 1.44, 6.8], [-0.0, 2.91, 6.81], [-4.41, 4.37, 6.8], [-4.41, 1.44, 8.91], [-0.0, 2.91, 8.93], [-4.41, 4.37, 8.91], [-0.0, 5.84, 8.92], [-0.0, 2.91, 11.01], [-4.41, 4.37, 11.03], [-0.0, 5.84, 11.01], [-4.41, 1.44, 11.03], [-4.4, 4.37, 13.12], [-5.87, 5.84, 13.12], [-4.4, 1.44, 13.12], [-5.87, 2.91, 13.12], [-5.87, 5.84, 15.19], [-4.4, 1.45, 15.19], [-5.87, 2.91, 15.19], [-4.4, 4.38, 15.19], [-4.4, 1.45, 17.27], [-5.87, 2.92, 17.27], [-4.4, 4.38, 17.27], [-5.87, 5.85, 17.27], [-5.87, 2.92, 19.36], [-4.4, 4.38, 19.37], [-5.87, 5.85, 19.36], [-4.4, 1.45, 19.34], [-4.4, 4.39, 21.48], [-5.87, 5.85, 21.45], [-4.4, 1.46, 21.42], [-5.87, 2.92, 21.45], [-5.87, 5.86, 23.53], [-4.4, 1.46, 23.39], [-5.87, 2.93, 23.53], [-4.4, 4.39, 23.67], [-1.47, 1.41, 44.17], [-4.41, 1.42, 44.29], [-4.4, 1.42, 41.3], [-1.47, 1.41, 41.27], [-1.47, 1.41, 38.32], [-4.41, 1.41, 38.32], [-4.41, 1.41, 35.34], [-1.47, 1.41, 35.34], [-1.47, 1.41, 32.37], [-4.41, 1.41, 32.37], [-4.41, 1.41, 29.41], [-1.47, 1.41, 29.4], [-1.47, 1.42, 26.41], [-4.41, 1.41, 26.43], [-4.41, 4.35, 44.17], [-1.47, 4.35, 44.29], [-1.47, 4.35, 41.3], [-4.41, 4.35, 41.27], [-4.41, 4.34, 38.32], [-1.47, 4.34, 38.32], [-1.47, 4.34, 35.34], [-4.41, 4.34, 35.34], [-4.41, 4.34, 32.37], [-1.47, 4.34, 32.37], [-1.47, 4.34, 29.41], [-4.41, 4.34, 29.39], [-4.41, 4.35, 26.41], [-1.47, 4.34, 26.43]], "largest_force_eV_per_A": 0.054}, "run_times": ["structure search with the learned potential PET-MAD and D3 (100 atoms): 188 s on 16 vCPUs (AMD EPYC).", "r²SCAN+rVV10 potentials and edges of a bulk crystal in our DFT code, 2 runs (2 to 4 atoms): 7 to 9 s each on 16 vCPUs (AMD EPYC).", "HSE06 band edges of a bulk crystal in our DFT code, 2 runs (2 to 4 atoms): 5 to 9 s each on 16 vCPUs (AMD EPYC).", "r²SCAN+rVV10 relaxation of a slab in our DFT code, 3 runs (28 to 100 atoms): 44 to 2,186 s each on 16 vCPUs (AMD EPYC, Intel Xeon).", "r²SCAN+rVV10 single point of a slab in our DFT code, 3 runs (28 to 100 atoms): 38 to 337 s each on 16 vCPUs (AMD EPYC, Intel Xeon)."]}